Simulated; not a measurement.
{"series": "Adsorption of HNMe2 on monoclinic HfO₂(-111), beyond DFT", "what_changes": "how the surface is ended", "about": "These values are gathered from the members' own records, and the series may have further members that aren't given here. A pair of members is compared in the methods that have both. The methods disagree on it if two put it in opposite orders, each by more than any stated margin, and it's otherwise too close to tell if one is within that margin. Signs are counted likewise. A percentage is null where the mean size is within the margin. Agreement between methods doesn't show that they're right.", "quantities": [{"quantity": "adsorption energy, in eV", "methods_and_checks": ["Plane-wave PAW DFT, with one adsorbate in a periodic slab's cell. A learned potential proposed the poses, r²SCAN+rVV10 relaxed the best, and the other functionals took its lowest structure, which they relaxed again on metals and left as it was elsewhere, so another form may be lower in them. Each value is for the lowest structure found in which the adsorbate stays whole, counted from the clean slab and the free adsorbate, and is negative for binding. A member that reacted in every start, or in effect in its lowest structure, is missing. Reactions weren't searched for and no barrier was calculated, so a member with no remark on a lower product may be only metastable too. Members can also differ in their cell, as each one's coverage shows, and unlike surfaces in their slab's thickness and in how fully they're ended. The methods beyond DFT are single points on r²SCAN+rVV10's structures. The RPA takes the whole slab and PBEsol's orbitals, and rSE adds renormalised single excitations. A CCSD(T)-corrected value is RPA+rSE's on the slab, or failing that r²SCAN+rVV10's, plus CCSD(T)'s difference from it on a capped cluster."], "members": [{"member": "bare monoclinic HfO₂(-111)", "note": "0.8 per nm²; N bonded to the surface's Hf at 2.37 Å; in RPA+rSE its class is unchecked against measurements", "RPA+rSE": -1.72, "RPA": -1.56, "r²SCAN+rVV10": -1.68, "rev-vdW-DF2": -1.5, "RPBE-D3": -1.46, "HSE06-D3": -1.67, "ωB97M-V": -1.74}, {"member": "fluorinated monoclinic HfO₂(-111), with 18.3 F per nm²", "note": "0.8 per nm²; N bonded to the surface's Hf at 2.47 Å, with 1 Hf–F bond of the slab opened; counted from a metastable form of the clean slab; in r²SCAN+rVV10 its class is unchecked against measurements; in RPA+rSE its class is unchecked against measurements", "RPA+rSE": -1.46, "RPA": -1.37, "r²SCAN+rVV10": -1.43, "rev-vdW-DF2": -1.17, "RPBE-D3": -1.04, "HSE06-D3": -1.4, "ωB97M-V": -1.46}, {"member": "hydroxylated monoclinic HfO₂(-111), with 2.3 terminal OH and 2.3 bridging OH per nm²", "note": "0.8 per nm²; N bonded to the surface's Hf at 2.43 Å, hydrogen-bonded; in r²SCAN+rVV10 its class is unchecked against measurements; in RPA+rSE its class is unchecked against measurements", "RPA+rSE": -1.59, "RPA": -1.43, "r²SCAN+rVV10": -1.53, "rev-vdW-DF2": -1.35, "RPBE-D3": -1.34, "HSE06-D3": -1.54, "ωB97M-V": -1.59}], "agreement": {"margin": 0.05, "all methods": {"on_each_member's_sign": {"agree": 3, "disagree": 0}, "on_each_pair's_order": {"agree": 3, "disagree": 0}}, "RPA against RPA+rSE": {"on_each_member's_sign": {"agree": 3, "disagree": 0}, "on_each_pair's_order": {"agree": 3, "disagree": 0}, "mean_difference": 0.137, "mean_absolute_difference_as_percent_of_the_mean_size": 8.6, "mean_absolute_difference_in_changes_between_members_as_percent_of_their_mean_size": 26.9}, "r²SCAN+rVV10 against RPA+rSE": {"on_each_member's_sign": {"agree": 3, "disagree": 0}, "on_each_pair's_order": {"agree": 3, "disagree": 0}, "mean_difference": 0.0433, "mean_absolute_difference_as_percent_of_the_mean_size": 2.7, "mean_absolute_difference_in_changes_between_members_as_percent_of_their_mean_size": 11.5}, "rev-vdW-DF2 against RPA+rSE": {"on_each_member's_sign": {"agree": 3, "disagree": 0}, "on_each_pair's_order": {"agree": 3, "disagree": 0}, "mean_difference": 0.25, "mean_absolute_difference_as_percent_of_the_mean_size": 15.7, "mean_absolute_difference_in_changes_between_members_as_percent_of_their_mean_size": 26.9}, "RPBE-D3 against RPA+rSE": {"on_each_member's_sign": {"agree": 3, "disagree": 0}, "on_each_pair's_order": {"agree": 3, "disagree": 0}, "mean_difference": 0.31, "mean_absolute_difference_as_percent_of_the_mean_size": 19.5, "mean_absolute_difference_in_changes_between_members_as_percent_of_their_mean_size": 65.4}, "HSE06-D3 against RPA+rSE": {"on_each_member's_sign": {"agree": 3, "disagree": 0}, "on_each_pair's_order": {"agree": 3, "disagree": 0}, "mean_difference": 0.0533, "mean_absolute_difference_as_percent_of_the_mean_size": 3.4, "mean_absolute_difference_in_changes_between_members_as_percent_of_their_mean_size": 3.8}, "ωB97M-V against RPA+rSE": {"on_each_member's_sign": {"agree": 3, "disagree": 0}, "on_each_pair's_order": {"agree": 3, "disagree": 0}, "mean_difference": -0.00667, "mean_absolute_difference_as_percent_of_the_mean_size": 0.4, "mean_absolute_difference_in_changes_between_members_as_percent_of_their_mean_size": 7.7}}}]}